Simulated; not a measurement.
{"reaction": "Ru(PhEt) + PH3 → RuH(PhEt)(PH2)", "what": "Oxidative addition in the gas: the metal inserts into the P–H bond of PH3.", "abbreviations": {"PhEt": "ethylbenzene, C8H10"}, "about": "One reaction of two uncharged molecules in the gas. The first is a precursor for atomic layer or chemical vapour deposition, a fragment of one or the product of its earlier exchanges, and the other a co-reactant, etchant, by-product or radical that it may meet. Such reactions run where doses overlap, and are only analogues of those on a surface. The reaction was listed by rule, so the same pair may react faster in another way, and its molecules may never have been made. Each is taken as a monomer, though some, such as BH3 and many of Al's, dimerise. Formulas show which atoms are joined, and no multiple bonds.", "method": {"program": "PySCF 2.15.1, in Gaussian basis sets with density fitting. Elements beyond Kr have scalar-relativistic core potentials, and lighter ones no relativity.", "search": "The learned potential OrbMol-v2 searched each molecule's shapes, conformers and spins. It sought the path from random guesses with the bonds half made, and by drawing the free molecules together, and followed each saddle down on both sides. Isomers of one complex are taken to interconvert freely.", "structures": "The lowest few forms of each molecule and the lowest path's saddles were relaxed in ωB97X-D3(BJ), in def2-TZVP with def2-SVP on C and H. So were that path's intermediates, and the reactants' complex and the deepest one where the potential binds them by over 34 kJ/mol, in one whole spin. That functional also gave the harmonic vibrations (by finite differences), the dipoles, the Mayer bond orders and the Hirshfeld charges, whose free atoms are spherical, spin-restricted Hartree–Fock ones. A structure that is marked as repeated is ωB97X-V's instead, as are its vibrations.", "energies": "Single points on those structures in def2-TZVPD, with no counterpoise correction. ωB97M-V is the main method, and each molecule has the spin that is lowest in it. Open shells are unrestricted, and so is a singlet saddle, pair's complex or molecule with a partly filled d shell, where ωB97X-D3(BJ) finds that lower. Those states were tested for stability only in that functional, from which the others start. The d⁰ molecules of Cr, Ru and Os were tested too, unless a doubt says otherwise, but are taken as open shells only where all four functionals prefer that by 8 kJ/mol or more, since exact exchange favours it. Other singlet molecules are restricted and untested. r²SCAN has no exact exchange, and usually puts barriers too low. Spin–orbit coupling is left out, but for the levels of free O, OH and halogen atoms, which are from separate first-order PBE0 runs in our DFT code.", "thermal_terms": "Ideal gases at 1 bar, of rigid rotors with unscaled harmonic vibrations, each in one conformer. The entropy of modes under about 100 cm⁻¹ is damped by Grimme's formula. All the methods share these terms.", "rates": "Transition-state theory from the free reactants over each saddle, with Eckart's tunnelling. That is in series with their meeting, as hard spheres 5 Å across, and with the products' parting, by detailed balance with such a meeting (or for a single product, with its falling apart at kT/h). They're forward rates, in the limit of high pressure, with any complex in a steady state. An error of 10 kJ/mol changes one eightfold at 300 °C. The shared entropies' error can be tenfold too, and isn't in the spread."}, "known_errors": ["Against measurements on small molecules, ωB97M-V missed three of our five marks. Its reaction enthalpies are off by 7 kJ/mol on average (8%) in 27 cases with no transition metal, which passed, and by 20 (24%) in 14 with one, which missed. Its 16 rates of abstraction are off threefold on average, which passed. Its 12 other rates are off twentyfold, and their changes between like cases by 106%, which missed. The worst are its only two of transition metals: Ti(NMe2)4 with NH3 is ten million times too slow, for no known reason, and Fe(CO)4 with H2, which changes spin, 20,000 times too fast. Its 20 activation energies are off by 7 kJ/mol (42%), which missed. In that order CCSD(T), which lacks that Ti case, is off by 6%, 16%, elevenfold, eightfold and 21%. Four more cases have no calculated rate. Nearly all the rates are of silanes and germanes, and none is of Mo, W, Ru, Rh or Ir, nor of an exchange between centres, a silylation, an addition to an oxo or a transfer of O.", "In 47 random cases with a rate, most of them small, a separate search from other random starts gave one over ten times higher in 1 (2%), by 300,000 times, and over ten times lower in 2.", "DFT refines only the potential's lowest saddle for a stage, unless that fails. "], "molecules": {"Ru(PhEt)": {"repeated": "So it was repeated in ωB97X-V, which gave any structure and vibrations here. ", "spin": "triplet", "other_spins_over_it_kJ_mol": {"singlet, as one determinant that mixes spins (⟨S²⟩ is 1.01 in ωB97M-V), so the pure spin's gap can be twice this": {"ωB97M-V": 33.5, "PW6B95-D3(BJ)": 30.1, "PBE0-D3(BJ)": 32.8, "r²SCAN-D4": 36.8}}, "charges_e": ["Ru +0.20"], "dipole_D": 0.59, "symmetry_number": 1}, "PH3": {"spin": "singlet", "reacting_bonds": ["P–H 1.42 Å, order 0.98"], "charges_e": ["P +0.02"], "dipole_D": 0.72, "symmetry_number": 3}, "RuH(PhEt)(PH2)": {"spin": "singlet", "reacting_bonds": ["Ru–P 2.13 Å, order 1.46", "Ru–H 1.61 Å, order 0.82"], "charges_e": ["Ru +0.18"], "dipole_D": 3.18, "symmetry_number": 1}}, "the_parted_bond_in_the_product": "P–H 2.34 Å, order 0.12", "reaction_enthalpy_at_298_K_kJ_mol": {"ωB97M-V": -205.6, "PW6B95-D3(BJ)": -214.9, "PBE0-D3(BJ)": -224.9, "r²SCAN-D4": -256.8, "range": "51.2 kJ/mol, 23% of their mean size", "signs": "agree"}, "of_which_zero_point_kJ_mol": 11.8, "reaction_entropy_at_298_K_J_mol_K": -167.0, "ωB97M-V_reaction_free_energy_at_1_bar_kJ_mol": {"100 °C": -142.8, "200 °C": -125.7, "300 °C": -108.7, "400 °C": -91.9}, "paths": [{"whole_spin": "singlet", "tries": 140, "path": "The lowest found. A lower one may exist.", "stages": [{"imaginary_mode_cm-1": "163i", "enthalpy_over_the_free_reactants_at_298_K_kJ_mol": {"ωB97M-V": -108.1, "PW6B95-D3(BJ)": -116.4, "PBE0-D3(BJ)": -121.9, "r²SCAN-D4": -140.5, "range": "32.4 kJ/mol, 27% of their mean size", "signs": "agree"}, "of_which_zero_point_kJ_mol": 8.7, "entropy_at_298_K_J_mol_K": -173.5, "parting": ["P–H 1.46 Å, order 0.83"], "forming": ["Ru–P 2.14 Å, order 1.16", "Ru–H 2.22 Å, order 0.14"], "charge_on_the_first_reactants_atoms_e": 0.03, "structure_Å": "Ru 0.00 0.00 0.00; C 1.51 -1.64 3.08; H 1.89 -0.67 2.70; H 2.16 -2.43 2.68; H 1.63 -1.65 4.18; C 0.05 -1.83 2.70; H -0.57 -1.09 3.23; H -0.30 -2.82 3.04; C -0.25 -1.71 1.22; C 0.68 -2.13 0.22; H 1.65 -2.55 0.49; C 0.36 -1.89 -1.13; H 1.10 -2.08 -1.91; C -0.91 -1.35 -1.51; H -1.11 -1.13 -2.56; C -1.91 -1.08 -0.54; H -2.90 -0.71 -0.83; C -1.55 -1.21 0.82; H -2.26 -0.92 1.60; P 0.64 1.88 0.79; H 0.91 1.91 -0.64; H 1.88 2.34 1.31; H 0.00 3.14 0.97"}]}, {"whole_spin": "triplet", "tries": 100, "path": "The lowest found. A lower one may exist.", "stages": [{"repeated": "So it was repeated in ωB97X-V, which gave any structure and vibrations here.", "no_saddle_in_DFT": "On the potential the free reactants can fall together into the product with no barrier. ωB97X-V single points at 22 places on that approach, from -12 to -97 kJ/mol over those molecules in their lowest spins (with the zero of the first run), rise by 5 kJ/mol, so there may be a barrier of up to about that, but a search from their top found no saddle of this reaction."}], "lowest_complexes_found": [{"what": "the reactants' complex", "enthalpy_over_the_free_reactants_at_298_K_kJ_mol": {"ωB97M-V": -139.7, "PW6B95-D3(BJ)": -143.5, "PBE0-D3(BJ)": -156.3, "r²SCAN-D4": -172.8, "range": "33.1 kJ/mol, 22% of their mean size", "signs": "agree"}, "entropy_at_298_K_J_mol_K": -146.5, "parting": ["P–H 1.42 Å, order 0.93"], "forming": ["Ru–P 2.28 Å, order 0.87", "Ru–H 3.22 Å, order 0.02"], "charge_on_the_first_reactants_atoms_e": -0.03, "spin_on_them": 1.82}]}], "rates": {"whole_spin": "triplet", "no_saddle": "The methods enter only by the reaction's free energy, so their agreement says nothing of the rate's error.", "°C": [100, 200, 300, 400], "log10_rate_constant_cm3_per_molecule_and_s": {"hard spheres": [-9.4, -9.3, -9.3, -9.3]}, "ωB97M-V_log10_chance_per_collision": [0.0, 0.0, 0.0, 0.0], "ωB97M-V_limited_at_300_°C_by": "the reactants' meeting, so this is only a ceiling, and the need to line up can make the real rate far lower"}, "doubts": ["A single product has to lose its energy in collisions, so at a reactor's low pressure the rate can be far lower, or the product may fall apart in another way.", "Some of these results are doubtful; see the notes after them."], "notes_on_the_results": {"doubts": ["A stage of the triplet path has no saddle in DFT, and its rate takes that stage to be no bottleneck.", "The rate is the triplet path's, which the products in their lowest spins can reach only by a change of spin. That crossing wasn't calculated, and can make it far slower, unless they can first form in that spin at little cost."]}, "run_times": ["search over shapes, conformers and spins, with the learned potential OrbMol-v2, 3 runs (4 to 23 atoms): 14 to 181 s each on 4 vCPUs (AMD EPYC, Intel Xeon).", "ωB97X-D3(BJ) relaxations and vibrations, and single points in four functionals, in PySCF, 2 runs (19 to 23 atoms): 3,535 to 4,336 s each on 16 vCPUs (AMD EPYC, Intel Xeon).", "ωB97X-D3(BJ) relaxations and vibrations, and single points in four functionals, in PySCF (4 atoms): 21 s on 4 vCPUs (AMD EPYC).", "search for a reaction's path, with the learned potential OrbMol-v2, 2 runs (23 atoms): 1,014 to 1,157 s each on 16 vCPUs (AMD EPYC).", "ωB97X-D3(BJ) saddle search and vibrations, and single points in four functionals, in PySCF (23 atoms): 2,448 s on 8 vCPUs (AMD EPYC).", "ωB97X-D3(BJ) single points along a path, and a saddle search from its top, in PySCF (23 atoms): 6,429 s on 8 vCPUs (AMD EPYC).", "ωB97X-V single points along a path, and a saddle search from its top, in PySCF (23 atoms): 9,408 s on 32 vCPUs (AMD EPYC).", "ωB97X-D3(BJ) relaxation of a complex, its vibrations, and single points in four functionals, in PySCF (23 atoms): 4,584 s on 8 vCPUs (AMD EPYC).", "ωB97X-V relaxations and vibrations, and single points in four functionals, in PySCF (19 atoms): 1,352 s on 32 vCPUs (AMD EPYC)."]}